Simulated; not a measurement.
{"property": "nucleation of a metal on a surface: a small cluster, flat against heaped", "metal": "Mo", "atoms": 6, "substrate": "bare rutile TiO₂(110)", "series": ["Mo clusters on bare rutile TiO₂(110), by the number of atoms", "Clusters of 6 atoms on bare rutile TiO₂(110), by the metal", "Clusters of 6 Mo atoms, by the substrate"], "slab": "The slab was cut from the bulk crystal, with 3 trilayers, of which the lowest is held. Its back has split water, which stands in for the crystal below. Its cell has 126 atoms. Binding on this face swings with the number of layers. The slab's highest filled level lies in its lower half, about 0.3 eV inside the upper half's gap.", "method": "Plane-wave PAW DFT, with a dipole correction, a 2×2 k-mesh and 0.03 eV of Gaussian smearing, from which the energies are extrapolated to none. r²SCAN+rVV10 (cutoff 570 eV) chose the structures. PBEsol (510 eV) and rev-vdW-DF2 (510 eV) relaxed those again wherever they give a value, with no wider search. All are on r²SCAN+rVV10's lattice. HSE06+D3(BJ) (510 eV) gives single points on r²SCAN+rVV10's structures. In the DFT code each final energy had a search for lower electronic states with collinear spins, which doesn't try every magnetic order. There is no spin–orbit, zero-point or thermal term, and no vibrations were calculated. The free atom is in each method's lowest state, which needn't be the real atom's.", "search": "The learned potentials PET-MAD-S v1.6.0 and PET-OMat-S v1.0.0 (with D3) and a third one relaxed 490 random, grown and altered starts, and any that split or came within 4.3 Å of its periodic image was dropped. r²SCAN+rVV10 at 450 eV on a 1×1 k-mesh shifted off Γ began to relax 22 of their low structures, and went on with 7, of which 3 had the full settings. A potential also chose some of the relaxations' steps, but every structure here ends on DFT's own forces (at most 0.06 eV/Å, or 0.08 in the other relaxed methods).", "definitions": "A cluster is heaped if an atom sits on top of others, or stands over 1.2 Å above one and clearly further from the slab, so an upright one counts. Any other is called flat, and can be tilted, puckered or even three-dimensional. Either may be a saddle. One under which a bond of the slab has parted counts apart, as reacted. Reactions, alloying and defects weren't searched for. But for their difference, the energies are of the lower of flat and heaped, and a positive binding is a gain.", "known_errors": "This method missed our own marks against measurements. In r²SCAN+rVV10, dimers' binding on metals had a median error of 47% (0.09 eV; always guessing the measured median gives 34%), too strong in 6 of 14, with the right sign in 10 of 11 changes over 0.1 eV. Lone atoms' binding, nearly all on metals, had a median error of 26% (0.53 eV; always guessing the measured median gives 15%), too strong in 21 of 26, with the right sign in 48 of 62 changes over 0.1 eV. Whether the flat cluster of six is the lower gave the observed wetting in 50 of 59 pairs, and wrongly said 'wets' in 9 and 'does not wet' in 0, while guessing that metals alone are wetted gets 50. No nitride, silica or passivated face was among these. A search of twice the effort from another seed, on 25 random pairs of this sort, ended over 0.1 eV lower for 8 of 129 structures and as much higher for 1 (by at most 1.2 eV, or 11% of that one's binding against free atoms). It found 6 forms that the first hadn't, and missed 3. With a denser mesh (and a metal one layer thicker) or a wider sheet, the binding per atom of 12 clusters of four against free atoms moved by at most 0.09 eV (2%). Heaped less flat moved by at most 0.11 eV (10% of its mean size), but for one case whose new search missed the lowest heap, by 2.0 eV.", "doubts": ["Some of these results are doubtful; see the notes after them."], "energies_eV": {"heaped less flat, for the whole cluster (positive if flat is lower)": {"r²SCAN+rVV10": -1.3, "PBEsol": -1.32, "rev-vdW-DF2": -1.44, "HSE06+D3(BJ)": -1.03}, "binding per atom, against lone adatoms": {"r²SCAN+rVV10": 1.58, "PBEsol": 2.01, "HSE06+D3(BJ)": 1.55}, "binding of the last atom, against a lone adatom": {"r²SCAN+rVV10": 1.66}, "energy per atom over the bulk metal": {"r²SCAN+rVV10": 1.98}, "binding per atom, against free atoms": {"r²SCAN+rVV10": 4.01, "PBEsol": 5.18, "rev-vdW-DF2": 4.9, "HSE06+D3(BJ)": 3.79}, "binding against two clusters, of 4 and 2 atoms": {"r²SCAN+rVV10": 2.45, "PBEsol": 2.97, "rev-vdW-DF2": 2.97, "HSE06+D3(BJ)": 2.3}, "binding against two clusters, of 3 and 3 atoms": {"r²SCAN+rVV10": 3.52, "PBEsol": 3.88, "rev-vdW-DF2": 3.49}}, "agreement_on_the_sign": {"heaped less flat, for the whole cluster (positive if flat is lower)": "all 4 methods agree", "binding per atom, against lone adatoms": "all 4 methods agree"}, "structures_in_r²SCAN+rVV10": {"surface_cell_ang": [[10.97, 0.0], [3.31, 10.46]], "flat": {"shape": "planar", "raised_atoms": 0, "distances_between_neighbours_ang": [2.21, 2.29, 2.51, 2.54, 2.55, 2.59, 2.61, 2.89, 2.91], "each_atom's_nearest_in_the_slab_ang": ["O 2.05, O 2.21", "O 2.05, O 2.20, O 2.35", "O 2.18", "O 2.06, O 2.28", "O 2.10, O 2.23", "O 2.11"], "heights_over_the_clean_slab's_highest_atom_but_H_ang": [0.61, 0.71, 1.06, 0.62, 0.96, 0.93], "largest_move_of_a_slab_atom_but_H_ang": 0.33, "bader_charge_e": 3.22, "atoms'_Hirshfeld_moments_muB": [-0.2, 0.4, 0.2, 0.3, -0.4, -0.3], "moment_of_the_cell_muB": -1.4, "work_function_eV": 4.27, "binding_within_the_cluster_lifted_off_and_frozen_eV": 11.86, "binding_of_that_frozen_cluster_to_the_slab_eV": 10.88, "distance_to_its_periodic_image_ang": 5.0, "atoms_from_its_middle_ang": ["Mo -0.56 1.12 -0.20", "Mo 1.41 2.79 -0.10", "Mo -2.29 -0.70 0.24", "Mo 0.53 -1.18 -0.20", "Mo -1.41 -2.73 0.14", "Mo 2.31 0.70 0.12"], "nearest_slab_atoms_ang": ["O 1.58 2.78 -2.14", "O -0.86 0.99 -2.23", "O 0.71 -1.13 -2.24", "O -1.80 -2.93 -1.91", "O 3.13 0.73 -1.83", "O -3.28 -0.88 -1.69", "O -0.62 3.24 -0.82", "O 0.51 -3.38 -0.81", "O 1.63 5.04 -0.75", "O 2.78 -1.65 -0.77", "O -2.97 1.55 -0.78", "Ti 1.12 0.85 -2.14", "Ti -1.25 -0.97 -2.08", "Ti 0.26 4.41 -2.13", "Ti -2.13 2.56 -2.14", "Ti 1.89 -2.76 -2.19", "Ti -0.51 -4.56 -1.98", "Ti 3.59 2.58 -2.18", "Ti 4.22 -1.00 -1.84", "O 5.36 -0.05 -0.70", "Ti -3.74 -2.67 -2.21", "Ti -4.46 0.79 -1.85"]}, "heaped": {"shape": "three-dimensional", "raised_atoms": 2, "distances_between_neighbours_ang": [2.35, 2.35, 2.36, 2.36, 2.42, 2.44, 2.44, 2.66, 2.81, 2.81, 2.89], "each_atom's_nearest_in_the_slab_ang": ["O 2.10, O 2.17, O 2.40", "O 2.17, O 2.24", "O 2.17, O 2.23", "O 2.10, O 2.17, O 2.40", "Ti 3.79", "Ti 3.92"], "heights_over_the_clean_slab's_highest_atom_but_H_ang": [0.78, 1.01, 1.01, 0.78, 2.31, 2.78], "largest_move_of_a_slab_atom_but_H_ang": 0.39, "bader_charge_e": 2.45, "atoms'_Hirshfeld_moments_muB": [0.0, 0.0, 0.0, 0.0, 0.0, 0.0], "moment_of_the_cell_muB": -1.5, "work_function_eV": 3.66, "binding_within_the_cluster_lifted_off_and_frozen_eV": 13.47, "binding_of_that_frozen_cluster_to_the_slab_eV": 10.57, "distance_to_its_periodic_image_ang": 7.5, "atoms_from_its_middle_ang": ["Mo 0.18 -1.66 -0.67", "Mo 2.01 -0.17 -0.44", "Mo 0.44 1.97 -0.44", "Mo -1.53 0.67 -0.66", "Mo -1.51 -1.11 0.87", "Mo 0.41 0.30 1.34"], "nearest_slab_atoms_ang": ["O -1.46 0.56 -2.76", "O 0.09 -1.56 -2.77", "O 0.13 -3.70 -1.38", "O -3.49 1.25 -1.37", "O 2.41 -2.03 -1.49", "O -1.21 2.91 -1.49", "O 1.11 2.38 -2.52", "O 2.60 0.34 -2.53", "Ti 0.51 0.38 -2.58", "Ti 1.42 -3.12 -2.87", "Ti -2.54 2.30 -2.87", "O 4.87 -0.40 -1.38", "O 1.09 4.76 -1.38", "Ti 3.82 -1.30 -2.61", "Ti -0.09 4.03 -2.61", "Ti -1.92 -1.41 -2.89"]}}, "states_in_HSE06+D3(BJ)": {"flat": {"moment_of_the_cell_muB": -1.5, "work_function_eV": 3.92}, "heaped": {"moment_of_the_cell_muB": -1.5, "work_function_eV": 3.35}, "clean slab": {"band_edges_from_the_vacuum_on_a_2x2_mesh_through_Gamma_eV": [-8.27, -4.88]}, "D3's_part_of_heaped_less_flat_which_can_jump_with_coordination_eV": 0.67}, "lone_adatom": {"binding_against_the_free_atom_eV": {"r²SCAN+rVV10": 2.43, "PBEsol": 3.17, "rev-vdW-DF2": 3.04, "HSE06+D3(BJ)": 2.23}, "in_r²SCAN+rVV10": {"each_atom's_nearest_in_the_slab_ang": ["O 1.90, O 1.90"], "heights_over_the_clean_slab's_highest_atom_but_H_ang": [1.19], "largest_move_of_a_slab_atom_but_H_ang": 0.28, "bader_charge_e": 1.14, "atoms'_Hirshfeld_moments_muB": [2.9], "moment_of_the_cell_muB": 3.0, "work_function_eV": 4.1}}, "free_atom's_unpaired_electrons": {"r²SCAN+rVV10": 6.0, "PBEsol": 6.0, "rev-vdW-DF2": 6.0, "HSE06+D3(BJ)": 6.0}, "bulk_metal_cohesive_energy_eV": {"r²SCAN+rVV10": 5.99, "PBEsol": 7.12, "rev-vdW-DF2": 6.76}, "clean_slab_in_r²SCAN+rVV10": {"band_edges_from_the_vacuum_on_a_2x2_mesh_through_Gamma_eV": [-7.53, -5.3]}, "other_runs": "Those of the lone adatom, the clean slab and the other references are in this pair's record of two atoms, and each smaller cluster's in its own.", "notes_on_the_results": {"doubts": ["The program questioned the state or energy of the lone adatom in HSE06+D3(BJ) (changed_filling, excitonic_instability), the heaped cluster of 5 in r²SCAN+rVV10 (uncompensated_moments), the flat cluster in r²SCAN+rVV10 (unconfirmed_state), the flat cluster in HSE06+D3(BJ) (dispersion_reference_change, excitonic_instability, unconfirmed_state) and the heaped cluster in HSE06+D3(BJ) (excitonic_instability)."]}, "run_times": ["relaxations with a learned potential, and not DFT, 5 runs (132 atoms): 2 to 46 s each on one shared H100.", "search for a cluster's structures on the learned potential PET-MAD-S v1.6.0 (132 atoms): 1,162 s on 8 vCPUs (Intel Xeon).", "search for a cluster's structures on the learned potential PET-OMat-S v1.0.0 (132 atoms): 1,215 s on 8 vCPUs (AMD EPYC).", "r²SCAN+rVV10 points of a first look at a cluster, in the DFT code, 13 runs (132 atoms): 303 to 1,235 s each on 8 vCPUs (AMD EPYC, Intel Xeon).", "r²SCAN+rVV10 points of a first look at a cluster (first steps chosen on PET-OMat-S v1.0.0, corrected to them), in the DFT code, 4 runs (132 atoms): 359 to 1,414 s each on 8 vCPUs (AMD EPYC, Intel Xeon).", "r²SCAN+rVV10 points of a first look at a cluster (first steps chosen on PET-MAD-S v1.6.0, corrected to them), in the DFT code, 5 runs (132 atoms): 459 to 1,949 s each on 8 vCPUs (AMD EPYC, Intel Xeon).", "r²SCAN+rVV10 points that relax a cluster, in the DFT code, 4 runs (132 atoms): 481 to 1,301 s each on 8 vCPUs (AMD EPYC, Intel Xeon).", "r²SCAN+rVV10 points that relax a cluster (first steps chosen on PET-MAD-S v1.6.0, corrected to them), in the DFT code, 3 runs (132 atoms): 758 to 2,228 s each on 8 vCPUs (Intel Xeon).", "r²SCAN+rVV10 points that relax a cluster, with the search for lower states (first steps chosen on PET-MAD-S v1.6.0, corrected to them), in the DFT code, 3 runs (132 atoms): 1,271 to 6,386 s each on 16 vCPUs (AMD EPYC, Intel Xeon).", "r²SCAN+rVV10 points that relax a cluster, with the search for lower states, in the DFT code (132 atoms): 2,895 s on 16 vCPUs (AMD EPYC).", "PBEsol points that relax a cluster, with the search for lower states (first steps chosen on PET-MAD-S v1.6.0, corrected to them), in the DFT code, 2 runs (132 atoms): 1,489 to 2,003 s each on 16 vCPUs (Intel Xeon, Intel Xeon 6975P-C).", "rev-vdW-DF2 points that relax a cluster, with the search for lower states (first steps chosen on PET-MAD-S v1.6.0, corrected to them), in the DFT code, 2 runs (132 atoms): 832 to 1,173 s each on 16 vCPUs (AMD EPYC, Intel Xeon).", "HSE06+D3(BJ) single point of a cluster on its slab, with the search for lower states, in the DFT code, 2 runs (132 atoms): 7,528 to 9,069 s each on 32 vCPUs (Intel Xeon).", "r²SCAN+rVV10 single points of a cluster lifted off its slab, with the search for lower states, in the DFT code, 2 runs (6 atoms): 433 to 1,214 s each on 8 vCPUs (AMD EPYC, Intel Xeon)."]}